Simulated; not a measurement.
{"property": "cleavage with guests", "host": "Rh", "host_structure": "fcc", "plane": "(1 1 1)", "guest": "Bi on Rh sites", "coverage": "4.0 per nm², which is 1 in 4 of the plane's own cells", "series": ["The cleavage of fcc Rh on (1 1 1), with guests on Rh sites, 1 in 4 cells", "The cleavage of fcc Rh on (1 1 1), with Bi on Rh sites"], "definition": "The guests lie in an ordered sheet at the cut. The work of separation is the energy to part the crystal at a cut, per unit area, and so is the sum of the two new faces' energies. The rigid one moves the two sides apart with no atom relaxed, and the traction is its slope with the opening. The relaxed work's change for each guest is the guest's energy on the new face less that in the crystal, which is the segregation energy in Rice and Wang's theory of embrittlement. A negative one weakens the crystal. The number of guests is fixed, as in a fast fracture, and every cell is neutral. The relaxed work takes them from their lowest form in the crystal to their lowest on a face, and the rigid one parts the crystal as it has relaxed around them. The rigid values are those of one cut. The cut one layer further along, or one that leaves the guests on the other half, can be weaker. Other defects of the same atoms in the crystal, such as an interstitial guest beside a vacancy, weren't searched, and may be lower. The z axis is the plane's normal, so a slab's upper face is (1 1 1).", "method": "r²SCAN in VASP 6.6.1 (a patched build), on 28 sites that are 15.4 Å thick, in a cell of 5.37 × 5.37 Å at 60°, with about 12.5 Å of vacuum once they're apart. The learned potential PET-MAD ranked the plane's cuts, of which r²SCAN's lowest was taken, and searched the clean faces for a reconstruction in this cell. It then relaxed the guest from the faces' outermost Rh sites, and from each sort of Rh site in the crystal, in 22 relaxations. r²SCAN relaxed the lowest forms, and every value and structure here is DFT's. In the crystal the plane's lattice and the cell's lean were held, and its height relaxed on the coarser mesh, so the traction at no opening isn't quite zero. The guest was given no moment of its own in its relaxations. In the guest's relaxations, the host's own atoms were given moments only on a face whose clean form has some. Proposed forms in which a layer peels off, or a whole dense plane of a clean face slides onto other sites, were left out, since in a metastable crystal they begin another phase. The slab's middle, with 4 of its atoms, was held as in the crystal. The rest was relaxed on 25 k-points, and the energy is on 75 k-points, with Methfessel–Paxton smearing of 0.16 eV and, where its faces differ, a dipole correction. A relaxation had that only if the slab has a gap and its two vacuum levels differ by over 1 eV. The closed cell has the same points in the plane, and its cut was opened by lengthening its third vector, with fewer points along that as it opens, which can move the curve's tail by up to 3% of the work. All values are from plane waves to 600 eV and the PAW datasets Rh_sv_GW and Bi_d_GW. Stresses were corrected for the basis's Pulay stress. Moments, parallel on each face, were tried on any d elements among the atoms that lose bonds. A magnetic state is given if it's over 4 meV lower, so where moments are just setting in, a traction can be too high by a few per cent of the peak. PBEsol, RPBE and r²SCAN+rVV10 repeated the key energies, and the traction at r²SCAN's peak, as single points on its structures, strained to their own lattices, but for r²SCAN+rVV10, which is on r²SCAN's. The other functionals had the starting moments of r²SCAN's magnetic states, and tried no others. Bader's charges are from critic2. Neighbours are listed out to 3.28 Å, or to 1.22 times the nearest one's distance if that is more, and gaps are those on the k-mesh. There is no spin–orbit coupling, zero-point motion or temperature.", "known_errors": "On the cases calculated so far, the main method missed its check against published measurements, most of them taken from abstracts or at second hand: against solutes' measured enthalpies of segregation to elements' surfaces, the sign was right in 63 of 69. The size was off by 85% (0.33 eV) at the median of 30, and typically 1.7 times the measured one, and the order was right in 87% of the pairs whose measurements differ by over 30%. In a few tests, a finer k-mesh, a thicker slab or single points in a second code, our DFT code, moved a guest's change in the relaxed work by about 0.01 eV, or under 1% of its cell's work. A harder search of 9 random cases moved none by over 0.01 eV. Those forms are included, but a face, or a guest on a site, may have a lower one too. The changes in the rigid work and the traction depend far more on the guest's form, and on how it lies to the cut: with N in AlN, two equally low forms give the first as 0.0 and −1.0 eV. ", "change_in_the_relaxed_work_eV_per_guest": {"r2SCAN": -2.42, "PBEsol": -2.48, "RPBE": -2.21, "r2SCAN+rVV10": -2.45}, "agreement_on_that_change": "The methods agree on the sign. They span 0.27 eV, or 11% of their mean size.", "change_in_the_relaxed_work_percent": {"r2SCAN": -34.2, "PBEsol": -32.7, "RPBE": -37.7, "r2SCAN+rVV10": -29.5}, "change_in_the_rigid_work_eV_per_guest": {"r2SCAN": -1.8, "PBEsol": -1.84, "RPBE": -1.62, "r2SCAN+rVV10": -1.84}, "change_in_the_peak_traction_percent": {"r2SCAN": -25.8, "PBEsol": -24.7, "RPBE": -26.8, "r2SCAN+rVV10": -24.3}, "agreement_on_the_traction's_change": "The methods agree on the sign. They span 2.5 percentage points, or 10% of their mean size.", "relaxed_work_of_separation_J_per_m2": {"with_guests": {"r2SCAN": 2.99, "PBEsol": 3.3, "RPBE": 2.28, "r2SCAN+rVV10": 3.75}, "clean": {"r2SCAN": 4.54, "PBEsol": 4.91, "RPBE": 3.65, "r2SCAN+rVV10": 5.32}}, "peak_traction_GPa": {"with_guests": {"r2SCAN": 25.6, "PBEsol": 28.5, "RPBE": 21.8, "r2SCAN+rVV10": 28.1}, "clean": {"r2SCAN": 34.5, "PBEsol": 37.8, "RPBE": 29.8, "r2SCAN+rVV10": 37.1}}, "cut": {"bonds_broken_in_the_cell": "12 Rh–Rh of 2.69 Å", "outermost_atoms": "4 Rh on both faces", "gap_between_its_atomic_planes_ang": 2.19}, "perfect_crystal_r2SCAN": {"space_group": "Fm-3m (225)", "conventional_cell_to_which_the_indices_refer": {"a_ang": 3.8}, "atoms": [{"element": "Rh", "neighbours_ang": "12 Rh at 2.687", "bader_charge_e": 0.0}]}, "guest_in_the_crystal_r2SCAN": {"distance_from_the_cut's_middle_ang": 1.16, "neighbours_ang": "6 Rh at 2.687, 6 Rh at 2.799", "bader_charge_e": 0.77, "expansion_along_the_normal_ang": 0.22, "starts_on_the_coarser_mesh": [{"start": "one of the search's", "ended": "as the one given"}], "structure": {"cell_ang": [[5.374, 0.0, 0.0], [2.687, 4.654, 0.0], [-2.687, -1.551, 15.575]], "atoms_ang": ["Rh 1.344 0.776 1.136", "Rh 2.685 1.550 3.368", "Rh 4.031 2.327 5.570", "Rh 5.373 3.102 7.774", "Rh 6.718 3.879 9.934", "Rh 8.039 4.641 12.149", "Rh 2.665 3.116 1.200", "Rh 4.031 3.881 3.368", "Rh 5.373 4.655 5.575", "Rh 6.718 5.432 7.774", "Rh 8.059 6.207 9.982", "Rh 9.405 7.007 12.149", "Rh 10.749 7.757 14.462", "Rh 4.031 0.750 1.200", "Rh 5.377 1.550 3.368", "Rh 6.718 2.326 5.575", "Rh 8.063 3.102 7.774", "Rh 9.405 3.876 9.982", "Rh 10.771 4.641 12.149", "Rh 12.092 5.430 14.462", "Rh 5.396 3.116 1.200", "Rh 6.718 3.879 3.416", "Rh 8.063 4.655 5.575", "Rh 9.405 5.430 7.779", "Rh 10.751 6.207 9.982", "Rh 12.092 6.981 12.214", "Rh 13.436 7.757 14.462", "Bi 9.405 5.430 14.462"]}}, "guest_on_a_face_r2SCAN": {"face": "upper", "height_over_the_host's_outermost_atom_ang": 0.78, "neighbours_ang": "6 Rh at 2.797, 3 Rh at 3.298", "bader_charge_e": 0.5, "work_function_eV": {"upper_face": 4.23, "lower_face": 5.14}, "starts_on_the_coarser_mesh": [{"start": "one of the search's", "ended": "as the one given"}], "structure": {"cell_ang": [[5.374, 0.0, 0.0], [2.687, 4.654, 0.0], [0.0, 0.0, 25.7]], "atoms_ang": ["Rh 1.344 0.775 6.299", "Rh 2.688 1.552 8.446", "Rh 4.031 2.327 10.628", "Rh 5.375 3.103 12.832", "Rh 6.718 3.878 15.009", "Rh 8.072 4.660 17.216", "Rh 2.685 3.104 6.306", "Rh 4.031 3.878 8.446", "Rh 5.373 4.655 10.624", "Rh 6.718 5.430 12.832", "Rh 8.060 6.206 15.035", "Rh 9.405 6.970 17.216", "Rh 10.758 7.752 19.356", "Rh 4.031 0.773 6.306", "Rh 5.374 1.552 8.446", "Rh 6.718 2.326 10.624", "Rh 8.062 3.103 12.832", "Rh 9.405 3.877 15.035", "Rh 10.739 4.660 17.216", "Rh 12.092 5.440 19.356", "Rh 5.377 3.104 6.306", "Rh 6.718 3.878 8.451", "Rh 8.063 4.655 10.624", "Rh 9.405 5.430 12.832", "Rh 10.750 6.206 15.035", "Rh 12.092 6.981 17.214", "Rh 13.427 7.752 19.356", "Bi 9.405 5.430 20.132"]}}, "clean_slab_r2SCAN": {"work_function_eV": 5.12, "largest_move_from_the_crystal's_sites_ang": 0.05}, "rigid_opening_with_guests_r2SCAN": {"columns": ["opening_ang", "energy_J_per_m2", "traction_GPa"], "rows": ["0 | 0.0 | 0.1", "0.25 | 0.332 | 22.0", "0.45 | 0.822 | 25.6", "0.65 | 1.323 | 24.0", "0.9 | 1.875 | 19.8", "1.4 | 2.639 | 11.3", "2.2 | 3.188 | 3.75", "apart | 3.444 | –"]}, "rigid_opening_clean_r2SCAN": {"columns": ["opening_ang", "energy_J_per_m2", "traction_GPa"], "rows": ["0 | 0.0 | 0.17", "0.25 | 0.437 | 29.2", "0.45 | 1.093 | 34.5", "0.65 | 1.77 | 32.6", "0.9 | 2.513 | 26.8", "1.4 | 3.545 | 15.1", "2.2 | 4.276 | 4.88", "apart | 4.594 | –"]}, "run_times": ["r²SCAN relaxation of the crystal, in VASP (1 atoms): 168 s on 16 vCPUs (AMD EPYC).", "a search of cuts and their faces on the learned potential PET-MAD (7 atoms): 60 s on 16 vCPUs (Intel Xeon).", "r²SCAN relaxation of a slab, in VASP (7 atoms): 399 s on 16 vCPUs (AMD EPYC).", "r²SCAN trial of moments, in VASP (7 atoms): 632 s on 16 vCPUs (AMD EPYC).", "r²SCAN relaxation of a slab, from a shake, in VASP (7 atoms): 745 s on 16 vCPUs (AMD EPYC).", "a search of faces in a wider cell on the learned potential PET-MAD (28 atoms): 215 s on 16 vCPUs (AMD EPYC).", "r²SCAN relaxation of a slab, in VASP, 2 runs (28 atoms): 482 to 1,521 s each on 32 vCPUs (AMD EPYC, Intel Xeon).", "r²SCAN trial of moments, in VASP (28 atoms): 1,344 s on 32 vCPUs (AMD EPYC).", "r²SCAN relaxation of a slab, from a shake, in VASP (28 atoms): 6,677 s on 32 vCPUs (AMD EPYC).", "a search of a guest's sites on the learned potential PET-MAD (28 atoms): 82 s on 16 vCPUs (Intel Xeon).", "r²SCAN single point of the closed cell, in VASP, 3 runs (28 atoms): 384 to 949 s each on 32 vCPUs (AMD EPYC, Intel Xeon).", "r²SCAN single point of a slab, in VASP, 4 runs (28 atoms): 1,601 to 3,388 s each on 32 vCPUs (AMD EPYC, Intel Xeon).", "r²SCAN single point of a partly opened cut, in VASP, 12 runs (28 atoms): 842 to 1,710 s each on 32 vCPUs (AMD EPYC).", "PBEsol relaxation of the crystal, in VASP (1 atoms): 27 s on 16 vCPUs (AMD EPYC).", "PBEsol single point of the closed cell, in VASP, 2 runs (28 atoms): 501 to 602 s each on 32 vCPUs (AMD EPYC).", "PBEsol single point of a slab, in VASP, 4 runs (28 atoms): 475 to 2,181 s each on 32 vCPUs (AMD EPYC, Intel Xeon).", "PBEsol single point of a partly opened cut, in VASP, 2 runs (28 atoms): 564 to 659 s each on 32 vCPUs (AMD EPYC).", "RPBE relaxation of the crystal, in VASP (1 atoms): 35 s on 16 vCPUs (AMD EPYC).", "RPBE single point of the closed cell, in VASP, 2 runs (28 atoms): 401 to 873 s each on 32 vCPUs (AMD EPYC).", "RPBE single point of a slab, in VASP, 4 runs (28 atoms): 646 to 5,077 s each on 32 vCPUs (AMD EPYC, Intel Xeon).", "RPBE single point of a partly opened cut, in VASP, 2 runs (28 atoms): 731 to 758 s each on 32 vCPUs (AMD EPYC).", "r²SCAN+rVV10 single point of the closed cell, in VASP, 2 runs (28 atoms): 573 to 1,016 s each on 32 vCPUs (AMD EPYC, Intel Xeon).", "r²SCAN+rVV10 single point of a slab, in VASP, 4 runs (28 atoms): 882 to 1,762 s each on 32 vCPUs (AMD EPYC, Intel Xeon).", "r²SCAN+rVV10 single point of a partly opened cut, in VASP, 2 runs (28 atoms): 1,178 to 1,437 s each on 32 vCPUs (AMD EPYC).", "r²SCAN relaxation of the crystal with its guest, in VASP (28 atoms): 1,404 s on 32 vCPUs (AMD EPYC)."]}